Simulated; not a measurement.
{"material": "amorphous Si₄₄La₃₇Ti₁₀Al₉ oxide", "family": "silicate, aluminate and oxynitride glasses", "design": {"Al": 9, "Mg": 0, "Sr": 0, "La": 37, "Y": 0, "Sc": 0, "Ta": 0, "Ti": 10, "nitrogen": 0}, "nominal_atomic_percent": {"Si": 15.88, "La": 13.36, "Ti": 3.61, "Al": 3.25, "O": 63.9}, "method": "One small cell of this glass, which a learned potential quenched from the melt. r²SCAN in the DFT code relaxed the atoms without spin, in a cell whose volume the potential had set, and HSE06 was run on the result. A gap lies between a cell's highest filled and lowest empty levels at Γ, so tail and defect states count. The formation energy is from the elements' crystals and O₂ and N₂ molecules, with no correction. The quench is many orders of magnitude faster than any real melt's, and the glass has no hydrogen or pores, so a deposited film may be denser or lighter. This composition may crystallise or unmix when it is really melted.", "check_against_measurements": "None of these values has been checked against measurements.", "atoms_in_the_cell": {"Al": 2, "La": 10, "O": 50, "Si": 13, "Ti": 3}, "shows_crystalline_order": false, "formation_energy_ev_per_atom": -3.287, "r2scan_gap_ev": 3.148, "hse06_gap_ev": 4.494, "relaxation": {"converged": true, "steps": 7, "energy_change_ev": -0.117, "largest_force_left_ev_per_angstrom": 0.044}, "structure_from_the_learned_potential": {"cubic_cell_side_angstrom": 10.412, "positions_angstrom": {"Al": [[1.29, 4.871, 0.182], [0.405, 0.765, 8.887]], "La": [[7.066, 1.684, 8.737], [3.298, 8.617, 7.319], [3.65, 0.401, 0.156], [7.002, 7.532, 5.082], [4.244, 2.798, 3.724], [4.737, 6.243, 1.451], [7.217, 0.2, 2.155], [9.165, 3.942, 3.186], [8.187, 5.987, 9.711], [0.163, 6.209, 6.219]], "O": [[6.464, 7.433, 0.363], [2.333, 7.911, 2.935], [4.681, 5.345, 9.731], [10.38, 7.686, 1.712], [0.571, 3.616, 1.219], [3.419, 9.633, 4.459], [6.85, 8.091, 8.279], [5.144, 7.707, 3.331], [6.304, 1.83, 3.773], [2.131, 5.926, 1.37], [4.437, 2.994, 8.298], [7.567, 2.733, 6.394], [5.679, 1.855, 0.51], [6.035, 4.932, 6.735], [9.095, 0.423, 8.657], [5.101, 1.678, 6.051], [4.254, 4.824, 4.737], [7.188, 0.029, 6.899], [8.911, 8.206, 6.398], [1.013, 1.159, 0.136], [2.001, 8.343, 0.353], [7.806, 4.954, 4.856], [2.713, 2.451, 6.209], [4.795, 10.098, 2.187], [9.962, 6.269, 3.877], [1.24, 9.642, 8.591], [4.505, 8.773, 9.503], [6.774, 10.019, 10.074], [1.692, 8.008, 5.544], [0.714, 9.755, 3.761], [2.382, 4.11, 9.499], [8.663, 0.653, 4.216], [0.161, 5.986, 9.866], [3.687, 0.562, 8.025], [8.559, 5.113, 7.401], [1.593, 7.137, 7.979], [7.208, 3.78, 10.017], [0.503, 3.913, 5.697], [5.621, 4.11, 1.947], [8.136, 8.138, 3.081], [2.673, 1.999, 1.958], [6.101, 9.778, 4.467], [4.8, 7.139, 6.091], [8.541, 5.756, 1.784], [0.559, 1.332, 5.343], [3.5, 5.202, 7.313], [0.108, 1.648, 2.717], [7.859, 2.552, 1.773], [0.695, 2.133, 7.842], [9.329, 8.147, 9.147]], "Si": [[1.125, 2.097, 1.469], [1.046, 2.533, 6.336], [10.274, 0.69, 4.059], [3.764, 4.466, 8.769], [4.607, 5.519, 6.15], [9.199, 7.007, 2.627], [1.974, 8.835, 4.219], [6.111, 8.577, 9.673], [7.535, 4.384, 6.358], [3.933, 1.899, 7.165], [4.795, 9.262, 3.587], [1.56, 7.439, 1.615], [6.549, 3.171, 0.982]], "Ti": [[6.836, 1.121, 5.378], [0.754, 7.925, 9.325], [8.383, 9.169, 7.83]]}}, "structure_relaxed_by_dft": {"cubic_cell_side_angstrom": 10.412, "positions_angstrom": {"Al": [[1.281, 4.866, 0.188], [0.422, 0.777, 8.903]], "La": [[7.151, 1.692, 8.743], [3.307, 8.623, 7.301], [3.652, 0.38, 0.152], [6.994, 7.519, 5.025], [4.259, 2.791, 3.757], [4.748, 6.235, 1.405], [7.203, 0.176, 2.152], [9.114, 3.934, 3.187], [8.213, 5.975, 9.682], [0.17, 6.2, 6.238]], "O": [[6.487, 7.43, 0.342], [2.325, 7.893, 2.946], [4.679, 5.348, 9.708], [10.383, 7.662, 1.713], [0.568, 3.62, 1.25], [3.39, 9.618, 4.471], [6.867, 8.098, 8.26], [5.143, 7.723, 3.327], [6.334, 1.84, 3.775], [2.155, 5.904, 1.375], [4.441, 3.009, 8.285], [7.578, 2.741, 6.391], [5.631, 1.849, 0.485], [6.016, 4.919, 6.749], [9.123, 0.409, 8.674], [5.116, 1.721, 6.032], [4.259, 4.815, 4.743], [7.208, 0.067, 6.909], [8.899, 8.23, 6.361], [1.018, 1.177, 0.157], [2.015, 8.321, 0.364], [7.756, 4.95, 4.842], [2.727, 2.449, 6.205], [4.775, 10.111, 2.216], [9.911, 6.3, 3.922], [1.292, 9.671, 8.63], [4.521, 8.749, 9.491], [6.764, 10.017, 10.093], [1.669, 8.011, 5.55], [0.69, 9.744, 3.77], [2.367, 4.107, 9.496], [8.664, 0.653, 4.249], [0.16, 5.997, 9.897], [3.732, 0.566, 8.002], [8.549, 5.115, 7.372], [1.62, 7.149, 7.999], [7.17, 3.794, 10.024], [0.519, 3.915, 5.705], [5.617, 4.097, 1.951], [8.129, 8.159, 3.021], [2.669, 1.992, 1.983], [6.062, 9.783, 4.508], [4.794, 7.128, 6.095], [8.551, 5.749, 1.8], [0.566, 1.326, 5.363], [3.468, 5.195, 7.301], [0.103, 1.65, 2.74], [7.833, 2.496, 1.72], [0.712, 2.14, 7.852], [9.371, 8.142, 9.073]], "Si": [[1.128, 2.104, 1.495], [1.059, 2.538, 6.342], [10.27, 0.69, 4.079], [3.75, 4.467, 8.76], [4.595, 5.513, 6.158], [9.2, 7.012, 2.636], [1.947, 8.819, 4.216], [6.127, 8.579, 9.662], [7.51, 4.396, 6.344], [3.951, 1.914, 7.161], [4.775, 9.266, 3.607], [1.563, 7.408, 1.612], [6.512, 3.148, 0.968]], "Ti": [[6.856, 1.164, 5.395], [0.772, 7.955, 9.314], [8.385, 9.161, 7.789]]}}, "run_times": ["a learned potential's quench at 7 K/ps in LAMMPS, 4 melts to a run, 4 runs (396 to 399 atoms): 2,480 to 4,207 s each on 4 vCPUs (AMD EPYC, Intel Xeon).", "a learned potential's quench of 6 small cells in LAMMPS (83 atoms): 191 s on 4 vCPUs (AMD EPYC).", "r²SCAN relaxation, 6 runs (78 to 83 atoms): 35 to 73 s each on 16 vCPUs (AMD EPYC).", "r²SCAN single point, 6 runs (78 to 83 atoms): 7 to 13 s each on 16 vCPUs (AMD EPYC, Intel Xeon).", "HSE06 single point, 6 runs (78 to 83 atoms): 22 to 25 s each on 16 vCPUs (AMD EPYC)."]}